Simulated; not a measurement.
{"film": "amorphous InGaZnO₄ (cooled at 3 K/ps)", "defect": "one added Cl", "series": "Added Cl atoms in amorphous InGaZnO₄ (cooled at 3 K/ps), from site to site", "method": "Plane-wave PAW DFT in our DFT code, at the one k-point (¼, ¼, ¼) and at the film's own fixed lattice. r²SCAN found the structures, with the middle of a smooth cutoff at 330 eV in the searches and then at 540 eV. HSE06, DD-PBE0 and HISS are single points at those structures, at 510 eV. DD-PBE0 has 1/ε∞ = 0.275 of exact exchange, by the film's calculated ε∞, and HISS is a double range-separated hybrid. An even number of electrons was relaxed without spin, and then tested for a lower magnetic state in r²SCAN, but not in the hybrids. \"HSE06, relaxed\" is no single point, but has each structure converged again in HSE06. At each charge DFT relaxed starting structures about the site. Where a first round of those gave a form of the wanted sort, with an even number of electrons, a learned potential proposed more. The lowest form of that sort was taken, which needn't be the lowest in the cell. Where hops were searched, it then settled, step by step, into any lower minimum that it reaches with its charge kept, either over less than 0.2 eV or, if that minimum is no hop away, by a way no higher than its lowest hop. The film wasn't annealed about it. Only the ion Cl⁻ was searched, between the film's atoms or in the place of an O that it pushes out. The first starts lay within about 3.5 Å of the chosen O, and were followed wherever they relaxed to. A hop moves the defect by over 1.5 Å, or changes which anions are bonded to each other. It keeps its charge all the way, and in r²SCAN has a barrier back of at least 0.15 eV. Ways on which the charge leaves for a band weren't aimed at, and don't count. A move of under 2.5 Å counts only if the ion both loses a metal and gains one. Changing places with an O was hardly searched. A hop may only cross the void that it's in, and leaving that can take several times as much, so the lowest doesn't show how mobile it is. A hop's barrier is r²SCAN's highest saddle over the start, with no zero-point energy or correction for images. Where it has several, those within 0.1 eV of that one were tested too, and some lower ones, as where its prefactor is large. Its rate adds the waiting time over any of them that lengthens the wait by a quarter or more in some method. An untested one may still be the slowest. A rate is along that one way, and counts no time in any minimum but the start. A hop's end may fall further. A single hop may be undone, so these aren't the activation energies of diffusion. Climbing-image nudged elastic bands (NEBs) ran towards the likeliest neighbouring minima. A saddle was sought at each hump, and any that converged was relaxed down both sides, until saddles, or NEBs with no hump, joined the two ends, or a few rounds had run. The lowest hops found are given, with each sort of end in turn. Rates are from harmonic transition-state theory with quantum modes and no thermal expansion, times Skodje and Truhlar's tunnelling factor for a parabolic barrier. A prefactor is one saddle's rate divided by exp(−barrier/kT), so it includes the zero-point energy, which the barrier leaves out. Every method's rate has r²SCAN's prefactor, in which any other mode within 15 cm⁻¹ of zero counts as 15. The modes are the whole cell's, at the lower cutoff. Structures and charges are r²SCAN's. A way that was still unjoined after a few rounds of NEBs was dropped, unless those put it under every joined hop, in which case more were run. In, Ga and Zn count as bonded to O, F or N within 2.65, 2.35 and 2.5 Å, and to Cl within 0.35 more. Two anions are bonded within 2.1 Å, or 2.3 with Cl. A metal's count of O leaves out an added O₂. Its bond to O is broken or made if it passes that length by 0.15 Å on both sides.", "film's_making": "The film is modelled by 8 cubic, periodic and stoichiometric cells of 168 atoms, with no surface and no hydrogen of their own. A learned potential cooled each from a melt, at 3 K/ps from 1,900 to 700 K, at no pressure. r²SCAN relaxed the cells to zero pressure, though a cube keeps a shear stress of about 1 GPa, and aged them: it put a vacancy (neutral, and +2) or a proton at each O, or a hydride beside each metal atom, relaxed, undid that and relaxed again, and kept any form that was over 0.04 eV lower with no O–O or metal–metal bond. A wider search can still find lower ones. A sputtered or ALD film isn't made so, and its structure may differ.", "known_errors": "At 14 sites of seven such defects in two compositions, r²SCAN's search was repeated with about twice the starts and paths. Two, of F and Cl in an O's place, found lower starts and hadn't ended. Of the others' 14 lowest barriers, eight stayed within 0.05 eV, and six fell, by 3 to 23%, so a lower hop is often missed. Converged again in cells four times as large, in r²SCAN at the lower cutoff, 13 barriers moved by 0.06 eV (root mean square; 4% of their mean), and one of them by about 20%. Another, which moves 26 atoms, didn't converge there. At the same structures, 94 r²SCAN barriers, none of them O₂'s, differed in VASP by 0.05 eV (root mean square; 4% of their mean), and the oxide ion's by 9%. Against the RPA at the same structures, 131 barriers of F, Cl, N₂ and the oxide ion differed by 8% in r²SCAN, 4% in HSE06, 5% in DD-PBE0 and 14% in HISS (root mean squares, over their mean of 1.3 eV). These defects' prefactors weren't tested, and nor was the harmonic approximation.", "lab_check": "We know of no measured barrier or rate that is surely this defect's, so these values are unchecked.", "cell": {"atoms": "In24 Ga24 Zn24 O96", "side_Å": 12.95, "film's_density_g/cm³": 5.88}, "site": "cell 2, site 92, an O that was chosen at random, apart from its cell's others", "charges": [{"charge": "−1", "start": {"it_is": "a chloride ion", "its_anions": [{"atom": "Cl", "its_metals_(and_how_many_O_each_has)": "Ga at 2.41 Å (4 O), Zn at 2.42 Å (3 O)", "Bader_charge_e": -0.69}]}, "search": "42 relaxations at neighbouring places, 45 NEBs and 38 saddles, some of which may be the same", "hops": [{"hop": "Cl moves to another place", "its_move_Å": 1.71, "its_metals": {"kept": "Ga", "lost": "Zn", "gained": "In"}, "saddles_on_the_way": 3, "film's_change": {"furthest_move": "O by 2.00 Å", "move_over_0.5_Å": "7 O, 1 Cl, 1 Ga and 1 Zn", "bonds_broken": "2 Ga–O and 2 Zn–O", "bonds_made": "1 In–O, 3 Ga–O and 3 Zn–O"}, "saddle": {"its_unstable_mode_moves_most": "O", "its_anions": [{"atom": "Cl", "its_metals_(and_how_many_O_each_has)": "Zn at 2.37 Å (3 O), In at 2.77 Å (5 O), In at 2.91 Å (4 O)", "Bader_charge_e": -0.7}], "moving_O's_metals": "Ga at 1.83 Å (4 O), Ga at 1.84 Å (5 O), In at 2.34 Å (7 O)", "atoms_within_3.5_Å_of_the_moving_O_xyz": "O 0.00 0.00 0.00; Ga 1.36 1.20 0.22; Ga -1.78 -0.22 -0.41; In 0.15 -0.90 2.15; O -1.56 -1.73 0.90; O 2.03 0.03 1.50; O -1.59 1.43 -1.53; Zn -0.27 -2.76 -0.17; Zn 0.24 1.16 -2.52; O 1.84 1.56 -1.49; O -1.15 2.14 1.68; O 1.17 -2.64 1.38; Ga -1.65 2.76 0.05; O -3.09 0.67 0.58; O -2.35 -1.50 -1.61; In 2.69 -2.22 0.04", "imaginary_wavenumber_cm⁻¹": 43}, "end": {"it_is": "a chloride ion", "its_anions": [{"atom": "Cl", "its_metals_(and_how_many_O_each_has)": "Ga at 2.39 Å (4 O), In at 2.62 Å (4 O)", "Bader_charge_e": -0.68}]}, "end_over_the_start_eV": {"r²SCAN": 0.73, "HSE06": 0.78, "DD-PBE0": 0.8, "HISS": 0.94, "HSE06, relaxed": 0.78}, "barrier_eV": {"r²SCAN": 1.0, "HSE06": 1.0, "DD-PBE0": 1.0, "HISS": 0.98, "HSE06, relaxed": 1.0}, "barrier's_range_across_methods": {"eV": 0.02, "percent_of_their_mean": 2}, "zero-point_change_eV": -0.01, "other_saddles_that_slow_it": [{"over_r²SCAN's_highest_eV": {"r²SCAN": -0.04, "HSE06": -0.06, "DD-PBE0": -0.07, "HISS": -0.14}, "imaginary_wavenumber_cm⁻¹": 52, "zero-point_change_eV": 0.02, "prefactor_THz": {"100 °C": 17.0, "250 °C": 21.0, "400 °C": 23.0}}, {"over_r²SCAN's_highest_eV": {"r²SCAN": -0.19, "HSE06": -0.17, "DD-PBE0": -0.15, "HISS": -0.07}, "imaginary_wavenumber_cm⁻¹": 70, "zero-point_change_eV": -0.01, "prefactor_THz": {"100 °C": 38.0, "250 °C": 38.0, "400 °C": 38.0}}], "rates": {"100 °C": {"prefactor_THz": 100.0, "log10_of_the_rate_per_second": {"r²SCAN": 0.1, "HSE06": 0.3, "DD-PBE0": 0.3, "HISS": 0.6, "HSE06, relaxed": 0.3}, "range_in_decades": 0.5}, "250 °C": {"prefactor_THz": 110.0, "log10_of_the_rate_per_second": {"r²SCAN": 3.9, "HSE06": 4.1, "DD-PBE0": 4.1, "HISS": 4.3, "HSE06, relaxed": 4.1}, "range_in_decades": 0.4}, "400 °C": {"prefactor_THz": 120.0, "log10_of_the_rate_per_second": {"r²SCAN": 6.0, "HSE06": 6.1, "DD-PBE0": 6.2, "HISS": 6.3, "HSE06, relaxed": 6.2}, "range_in_decades": 0.3}}, "notes": ["In HISS there is little or no barrier back, so the end wouldn't last.", "Its rates count the other saddles given too, while the barrier and the prefactor beside them are those of r²SCAN's highest alone. A height over it is from single points at both saddles, as the search left them, with spin tested only at a narrow gap. Relaxed HSE06 takes HSE06's."]}, {"hop": "Cl moves to another place", "its_move_Å": 3.06, "its_metals": {"kept": "none", "lost": "GaZn", "gained": "InZn"}, "saddles_on_the_way": 5, "at_the_highest": "a rearrangement on the way", "film's_change": {"furthest_move": "Cl by 3.06 Å", "move_over_0.5_Å": "1 Cl, 7 O, 1 Ga, 2 In and 1 Zn", "bonds_broken": "4 In–O, 2 Ga–O and 4 Zn–O", "bonds_made": "5 In–O, 3 Ga–O and 4 Zn–O"}, "saddle": {"its_unstable_mode_moves_most": "O", "its_anions": [{"atom": "Cl", "its_metals_(and_how_many_O_each_has)": "In at 2.40 Å (4 O), In at 2.95 Å (5 O)", "Bader_charge_e": -0.62}], "moving_O's_metals": "Ga at 1.83 Å (4 O), Ga at 1.84 Å (4 O)", "atoms_within_3.5_Å_of_the_moving_O_xyz": "O 0.00 0.00 0.00; Ga 0.55 0.48 1.67; Ga -0.78 -1.63 -0.35; Ga -1.61 1.55 -0.87; O -2.56 0.70 0.41; O 0.68 -2.36 -1.37; O 1.73 1.85 1.31; In 2.41 -1.24 -0.95; O 2.34 0.77 -1.57; O -0.21 2.51 -1.51; O 1.30 -1.04 2.48; O -1.02 -2.60 1.16; O -1.82 -1.64 -1.85; O -0.64 0.88 3.04; Ga 2.95 1.59 -0.03; Zn -2.37 0.79 2.30", "imaginary_wavenumber_cm⁻¹": 96}, "end": {"it_is": "a chloride ion", "its_anions": [{"atom": "Cl", "its_metals_(and_how_many_O_each_has)": "Zn at 2.47 Å (3 O), In at 2.48 Å (5 O)", "Bader_charge_e": -0.63}]}, "end_over_the_start_eV": {"r²SCAN": 0.45, "HSE06": 0.43, "DD-PBE0": 0.42, "HISS": 0.36, "HSE06, relaxed": 0.41}, "barrier_eV": {"r²SCAN": 1.94, "HSE06": 2.0, "DD-PBE0": 2.02, "HISS": 2.14, "HSE06, relaxed": 1.99}, "barrier's_range_across_methods": {"eV": 0.21, "percent_of_their_mean": 10}, "zero-point_change_eV": -0.02, "other_saddles_that_slow_it": [{"over_r²SCAN's_highest_eV": {"r²SCAN": -0.06, "HSE06": -0.09, "DD-PBE0": -0.1, "HISS": -0.15}, "imaginary_wavenumber_cm⁻¹": 40, "zero-point_change_eV": 0.0, "prefactor_THz": {"100 °C": 150.0, "250 °C": 170.0, "400 °C": 180.0}}], "rates": {"100 °C": {"prefactor_THz": 180.0, "log10_of_the_rate_per_second": {"r²SCAN": -12.0, "HSE06": -12.8, "DD-PBE0": -13.1, "HISS": -14.7, "HSE06, relaxed": -12.6}, "range_in_decades": 2.7}, "250 °C": {"prefactor_THz": 180.0, "log10_of_the_rate_per_second": {"r²SCAN": -4.5, "HSE06": -5.1, "DD-PBE0": -5.3, "HISS": -6.4, "HSE06, relaxed": -5.0}, "range_in_decades": 1.9}, "400 °C": {"prefactor_THz": 190.0, "log10_of_the_rate_per_second": {"r²SCAN": -0.4, "HSE06": -0.8, "DD-PBE0": -1.0, "HISS": -1.8, "HSE06, relaxed": -0.7}, "range_in_decades": 1.4}}, "notes": ["Its rates count the other saddle given too, while the barrier and the prefactor beside them are those of r²SCAN's highest alone. A height over it is from single points at both saddles, as the search left them, with spin tested only at a narrow gap. Relaxed HSE06 takes HSE06's."]}], "barriers_of_the_other_hops_that_were_found,_in_r²SCAN_at_the_lower_cutoff_eV": [2.09, 2.62], "notes": ["While its hops were searched, it settled 0.45 eV under the first search's lowest form, in r²SCAN, and they start from there."]}], "note_on_the_runs": "A run of rough relaxations has up to four, with the time of all and the steps of the longest.", "run_times": ["rough r²SCAN relaxations of a search, in our DFT code, 12 runs (169 atoms): 171 to 1,884 s each on 4 vCPUs (AMD EPYC, Intel Xeon).", "rough r²SCAN bands, with their saddles and descents, in our DFT code, 45 runs (169 atoms): 203 to 6,047 s each on 4 vCPUs (AMD EPYC, AMD EPYC 9755, Intel Xeon).", "r²SCAN saddle search and single point, in our DFT code, 2 runs (169 atoms): 265 to 304 s each on 8 vCPUs (AMD EPYC 9755).", "single points in HSE06, DD-PBE0, HISS, with the search for lower states, in our DFT code, 4 runs (169 atoms): 40 to 45 s each on one H100.", "HSE06 saddle search and single point, in our DFT code, 2 runs (169 atoms): 37 to 40 s each on one H100.", "r²SCAN relaxation and single point, in our DFT code, 2 runs (169 atoms): 264 to 556 s each on 8 vCPUs (AMD EPYC 9755, Intel Xeon).", "HSE06 relaxation and single point, in our DFT code, 2 runs (169 atoms): 24 to 40 s each on one H100.", "the whole cell's rough r²SCAN force constants, by finite differences, in our DFT code, 6 runs (169 atoms): 187 to 295 s each on one H100.", "single points in r²SCAN, HSE06, DD-PBE0, HISS, with the search for lower states, in our DFT code, 5 runs (169 atoms): 42 to 50 s each on one H100."]}